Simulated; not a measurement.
{"formula": "Ba2Cu3As4", "space_group": "Ibam", "property": "orbital make-up of the electronic states", "method": {"name": "r²SCAN, with Löwdin's projections of the states", "program": "our DFT code", "known_error": "In our tests on 61 crystals, our DFT code and VASP agreed within 0.05 eV on a centre and 1 point on a share nine times in ten, but another choice of orbitals often changes a share by 10 to 60% of itself, and typically moves a centre by 0.1 eV, or by 0.3 for an early metal's d and 0.7 for a metal's p."}, "notes": ["Our DFT code projects the states on free atoms' orbitals, made orthogonal by Löwdin's method, and our own script averages over energy, so counts and shares are approximate.", "A shell's centre is the mean energy of the middle 80% of its filled states, over all its element's atoms, and its marks are the means around their 10% and 90% points. Its count includes its share of the bonds, so a formally empty shell has one too.", "Energies are from the Fermi level, and states are counted down to −12 eV, or −17 for Ba 5p, As 4s and As 4p. A shell may have gaps between its marks, so its centre is a mean and needn't be a level. Weight in a distant band can pull a mark far out, and the centre too.", "Densities of states are of both spins, and are converged to about 5%, except beside narrow peaks and in dips. Those at the Fermi level are averaged over about 0.1 eV, so beside a steep edge they take in its tail.", "The rest of the states lies in shells that aren't named, such as most elements' outer s, or in no orbital, as between the atoms. Most metals' empty p shells aren't projected on, so their neighbours' counts and shares take in part of that weight.", "The empty d shell of Ba is projected on for the shares, and not for the counts.", "The d shell of Ba is wide enough to take in part of the neighbours' states, so its weight at the Fermi level can be too high.", "These states are calculated without spin–orbit coupling, which would split Ba 5p."], "structure": {"cell": {"a": 9.872, "b": 12.673, "c": 6.389}, "sites": [["Ba", "8j", 0.2087, 0.3872, 0], ["Cu", "4a", 0, 0, 0.25], ["Cu", "8g", 0, 0.2233, 0.25], ["As", "8j", 0.1231, 0.6569, 0], ["As", "8j", 0.1265, 0.1187, 0]], "relaxed_in": "r²SCAN", "starting_structure": "a guess, made by putting other elements into another crystal's structure, and relaxing or resizing it with learned potentials"}, "values": {"filled_shells": {"Ba 5p": {"electrons_per_atom": 6.0, "centre_eV": -13.52, "lower_mark_eV": -14.0, "upper_mark_eV": -12.2}, "Cu 3d": {"electrons_per_atom": 9.7, "centre_eV": -3.04, "lower_mark_eV": -4.1, "upper_mark_eV": -1.8}, "As 4s": {"electrons_per_atom": 1.7, "centre_eV": -11.05, "lower_mark_eV": -13.3, "upper_mark_eV": -6.4}, "As 4p": {"electrons_per_atom": 4.2, "centre_eV": -3.14, "lower_mark_eV": -6.4, "upper_mark_eV": -0.8}}, "states_at_the_fermi_level_per_eV_per_atom": 0.29, "mean_states_per_eV_per_atom_in_ranges_from_the_fermi_level": {"−1.5 to 0 eV": 0.45, "−0.3 to 0 eV": 0.32, "0 to 0.3 eV": 0.21, "0 to 1.5 eV": 0.25}, "shares_at_the_fermi_level_percent": {"As 4p": 62, "Cu 3d": 19, "Ba 5d": 9, "As 4s": 3, "the rest": 7}, "states_at_the_fermi_level_per_eV_per_atom_of_its_element": {"Ba 5d": 0.12, "Cu 3d": 0.17, "As 4s": 0.019, "As 4p": 0.4}}, "ground_state": {"method": "r²SCAN", "program": "our DFT code", "energy_above_hull_meV_per_atom": 0, "magnetic_order": "none"}, "notes_on_the_results": {"notes": ["Within 1.5 eV of the Fermi level the density of states, per eV and atom and averaged over about 0.1 eV, is highest (0.63) at −1.15 eV. Within 1.5 eV of the Fermi level it is lowest (0.12) at +0.45 eV."]}, "run_times": {"this_property": ["Our DFT code, r²SCAN single point with density of states, 2 runs (18 atoms, 7×7×7 k-mesh, 12×12×12 k-mesh for the density of states): 2.1 to 2.5 min each on 16 vCPUs (AMD EPYC).", "Of these, the runs added for the analysis of the shells (methods run: r²SCAN) used 34 vCPU-minutes.", "Of these, the runs added for the analysis of the Fermi level (methods run: r²SCAN) used 40 vCPU-minutes.", "A calculation may also rest on runs that weren't added for it."]}}